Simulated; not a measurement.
{"title": "A molecule breaks one of a surface atom's bonds (the etchant: HF; the proton's relay: none; the surface: β-Si₃N₄(0001) with 6.0 NH₂ and 6.0 NH per nm²; the site: 1; the bond: to *N (a back bond); the atom's end groups: Cl₃; the atom's bonds to the solid: 1; the earlier steps: 2 × HCl)", "sort": "a molecule breaks one of a surface atom's bonds", "series": [{"series": "A molecule breaks one of a surface atom's bonds (the proton's relay: none; the surface: β-Si₃N₄(0001) with 6.0 NH₂ and 6.0 NH per nm²; the site: 1; the bond: to *N (a back bond); the atom's end groups: Cl₃; the atom's bonds to the solid: 1; the earlier steps: 2 × HCl)", "what_changes": "the etchant", "here": "HF"}, {"series": "A molecule breaks one of a surface atom's bonds (the etchant: HF; the proton's relay: none; the atom's end groups: Cl₃; the atom's bonds to the solid: 1; the earlier steps: 2 × HCl; the kind of bond: one to the solid)", "what_changes": "the surface and its site", "here": "β-Si₃N₄(0001) with 6.0 NH₂ and 6.0 NH per nm²; site 1; (*N)SiCl₃; bond to *N (a back bond)"}, {"series": "A molecule breaks one of a surface atom's bonds (the etchant: HF; the proton's relay: none; the surface: β-Si₃N₄(0001) with 6.0 NH₂ and 6.0 NH per nm²; the site: 1; the atom's end groups at first: Cl; the kind of bond: one to the solid; the earlier steps' gas: HCl)", "what_changes": "the number of earlier steps on that atom, and where an atom has unlike bonds the one that breaks", "here": "2, (*N)SiCl₃, bond to *N (a back bond)"}], "method": "The structures were to be converged with r²SCAN+rVV10 on a slab, in VASP 6.6.1, after any search for them with a learned potential.", "no_result": "The potential found no product of an earlier step that holds together. ", "run_times": ["r²SCAN+rVV10 relaxation in VASP, with the learned potential PET-MAD choosing the steps (157 atoms): 665 s on 16 vCPUs (AMD EPYC).", "r²SCAN+rVV10 single point in VASP, after a rough start in RPBE (157 atoms): 310 s on 32 vCPUs (AMD EPYC).", "search for the lowest product with the learned potential PET-MAD and D3(BJ), 2 runs (159 atoms): 622 to 628 s each on 16 vCPUs (AMD EPYC)."]}